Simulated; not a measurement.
{"formula": "Y2(CO3)3", "space_group": "I2_13", "property": "phonon spectrum", "method": {"name": "harmonic phonons by finite displacements in r²SCAN", "program": "The DFT code for the forces and phonopy 4.13 for the dynamical matrices, with our own scripts for the force constants, their interpolation and the sums", "known_error": "In our tests of r²SCAN on insulators without moments, the highest optical frequency at Γ, without any longitudinal shift, was typically 1.3% from the measured one (91 crystals) and the entropy at 298 K 1.2% (62), with nine in ten within about 6 and 4%, but one soft polar mode was 30% too low. Those tests had phonopy's usual interpolation, and not this one, which hasn't been tested against measurement. It's least sure for the softest sound waves, which it can make too stiff or too soft, and so for the displacements, above all in layers, chains or molecules."}, "notes": ["The force constants are from frozen waves at 3 distinct wavevectors, on a superlattice that is at least 15 Å across.", "The LO–TO splitting is from Born charges and ε∞ found by perturbation theory with r²SCAN.", "The optical frequencies at Γ are without the shift of the longitudinal modes.", "The sums over the modes are given whether or not the crystal survives to each temperature, and leave out anharmonicity and thermal expansion.", "An instability between the calculated wavevectors could be missed, as could a weak one to a uniform strain.", "The Debye temperature is that of a Debye spectrum with the same mean frequency, and can lie far from the usual one, which rests on the sound waves.", "The remaining notes are on the crystal's structure and ground state.", "The gap in r²SCAN is typically 20 to 30% too narrow, by our tests."], "structure": {"cell": {"a": 9.12}, "sites": [["Y", "8a", 0.0281, 0.0281, 0.0281], ["C", "12b", 0.3371, 0, 0.25], ["O", "12b", 0.4778, 0, 0.25], ["O", "24c", 0.0032, 0.3723, 0.2694]], "relaxed_in": "r²SCAN", "starting_structure": "a guess, made by putting other elements into another crystal's structure, and relaxing or resizing it with learned potentials"}, "values": {"has_imaginary_modes": false, "highest_frequency_cm-1": 1610, "optical_frequencies_at_gamma_cm-1": [59, 59, 59, 113, 119, 119, 119, 140, 140, 140, 154, 154, 154, 160, 160, 174, 174, 174, 186, 189, 189, 189, 196, 196, 196, 204, 204, 215, 215, 215, 231, 231, 231, 232, 258, 258, 258, 287, 287, 321, 321, 321, 385, 385, 385, 725, 725, 725, 738, 740, 740, 757, 757, 757, 776, 776, 776, 828, 828, 828, 835, 835, 835, 1112, 1112, 1112, 1139, 1140, 1140, 1486, 1486, 1486, 1500, 1500, 1514, 1514, 1514, 1536, 1582, 1582, 1582], "highest_longitudinal_frequency_at_gamma_cm-1": 1592, "frequencies_at_zone_boundary_cm-1": {"N": [52, 52, 67, 80, 82, 98, 101, 104, 118, 126, 134, 137, 143, 147, 154, 155, 163, 165, 172, 172, 182, 184, 188, 190, 190, 191, 196, 204, 205, 208, 211, 219, 224, 227, 231, 234, 241, 250, 265, 271, 276, 297, 318, 349, 359, 364, 376, 385, 726, 730, 731, 731, 732, 739, 753, 765, 769, 770, 775, 777, 827, 828, 829, 832, 836, 837, 1113, 1126, 1126, 1127, 1127, 1140, 1482, 1483, 1486, 1505, 1509, 1511, 1515, 1545, 1545, 1584, 1599, 1604], "H": [52, 52, 83, 83, 83, 86, 97, 97, 111, 111, 111, 134, 140, 140, 140, 157, 157, 163, 163, 163, 182, 182, 191, 191, 191, 198, 200, 204, 204, 204, 216, 216, 216, 222, 222, 222, 271, 271, 271, 286, 286, 286, 311, 311, 332, 388, 388, 388, 729, 729, 729, 740, 740, 740, 748, 748, 774, 776, 776, 776, 827, 827, 833, 833, 833, 837, 1112, 1112, 1112, 1140, 1140, 1140, 1489, 1489, 1489, 1505, 1512, 1512, 1512, 1518, 1518, 1609, 1609, 1609]}, "dispersion_cm-1": {"(ζ, 0, 0)": {"ζ = 0": [0, 0, 0, 59, 59, 60, 113, 119, 119, 120, 140, 140, 140, 154, 154, 154, 160, 160, 174, 174, 174, 186, 189, 189, 195, 196, 196, 204, 204, 215, 215, 215, 217, 231, 231, 232, 233, 258, 258, 287, 287, 302, 321, 321, 360, 385, 385, 386, 725, 725, 729, 738, 740, 740, 757, 757, 759, 776, 776, 776, 828, 828, 829, 835, 835, 837, 1112, 1112, 1113, 1139, 1140, 1140, 1486, 1486, 1498, 1500, 1500, 1514, 1514, 1536, 1582, 1582, 1582, 1592], "ζ = 1/2*": [43, 47, 68, 69, 70, 83, 100, 103, 122, 126, 129, 138, 144, 148, 150, 154, 161, 164, 170, 171, 182, 185, 187, 189, 192, 194, 198, 201, 206, 208, 212, 215, 219, 221, 229, 232, 243, 259, 270, 271, 286, 306, 315, 325, 355, 371, 385, 388, 726, 729, 731, 732, 739, 740, 750, 759, 769, 771, 776, 777, 827, 827, 830, 833, 836, 837, 1112, 1113, 1126, 1127, 1139, 1141, 1482, 1484, 1496, 1500, 1511, 1513, 1517, 1521, 1547, 1596, 1600, 1602], "ζ = 1": [52, 52, 83, 83, 83, 86, 97, 97, 111, 111, 111, 134, 140, 140, 140, 157, 157, 163, 163, 163, 182, 182, 191, 191, 191, 198, 200, 204, 204, 204, 216, 216, 216, 222, 222, 222, 271, 271, 271, 286, 286, 286, 311, 311, 332, 388, 388, 388, 729, 729, 729, 740, 740, 740, 748, 748, 774, 776, 776, 776, 827, 827, 833, 833, 833, 837, 1112, 1112, 1112, 1140, 1140, 1140, 1489, 1489, 1489, 1505, 1512, 1512, 1512, 1518, 1518, 1609, 1609, 1609]}, "(ζ, ζ, 0)": {"ζ = 0": [0, 0, 0, 59, 59, 60, 113, 119, 119, 120, 140, 140, 140, 154, 154, 154, 160, 160, 174, 174, 174, 186, 189, 189, 195, 196, 196, 204, 204, 215, 215, 215, 217, 231, 231, 232, 233, 258, 258, 287, 287, 302, 321, 321, 360, 385, 385, 386, 725, 725, 729, 738, 740, 740, 757, 757, 759, 776, 776, 776, 828, 828, 829, 835, 835, 837, 1112, 1112, 1113, 1139, 1140, 1140, 1486, 1486, 1498, 1500, 1500, 1514, 1514, 1536, 1582, 1582, 1582, 1592], "ζ = 1/4*": [32, 46, 62, 68, 69, 74, 101, 110, 120, 128, 133, 139, 142, 149, 155, 156, 157, 166, 171, 175, 179, 185, 186, 190, 193, 196, 197, 200, 205, 206, 212, 213, 222, 230, 233, 235, 236, 257, 261, 279, 283, 301, 320, 333, 358, 373, 383, 386, 725, 728, 729, 736, 736, 739, 753, 763, 765, 773, 774, 777, 828, 828, 829, 833, 836, 837, 1113, 1117, 1117, 1136, 1136, 1140, 1480, 1489, 1490, 1497, 1506, 1514, 1525, 1529, 1561, 1584, 1595, 1599], "ζ = 1/2": [52, 52, 67, 80, 82, 98, 101, 104, 118, 126, 134, 137, 143, 147, 154, 155, 163, 165, 172, 172, 182, 184, 188, 190, 190, 191, 196, 204, 205, 208, 211, 219, 224, 227, 231, 234, 241, 250, 265, 271, 276, 297, 318, 349, 359, 364, 376, 385, 726, 730, 731, 731, 732, 739, 753, 765, 769, 770, 775, 777, 827, 828, 829, 832, 836, 837, 1113, 1126, 1126, 1127, 1127, 1140, 1482, 1483, 1486, 1505, 1509, 1511, 1515, 1545, 1545, 1584, 1599, 1604]}, "(ζ, ζ, ζ)": {"ζ = 0": [0, 0, 0, 59, 59, 60, 113, 119, 119, 120, 140, 140, 140, 154, 154, 154, 160, 160, 174, 174, 174, 186, 189, 189, 195, 196, 196, 204, 204, 215, 215, 215, 217, 231, 231, 232, 233, 258, 258, 287, 287, 302, 321, 321, 360, 385, 385, 386, 725, 725, 729, 738, 740, 740, 757, 757, 759, 776, 776, 776, 828, 828, 829, 835, 835, 837, 1112, 1112, 1113, 1139, 1140, 1140, 1486, 1486, 1498, 1500, 1500, 1514, 1514, 1536, 1582, 1582, 1582, 1592], "ζ = 1/2*": [63, 63, 74, 74, 103, 103, 113, 113, 113, 113, 136, 136, 142, 142, 157, 157, 164, 164, 171, 171, 173, 173, 192, 192, 193, 193, 209, 209, 209, 209, 217, 217, 217, 217, 240, 240, 259, 259, 260, 260, 269, 269, 342, 342, 366, 366, 370, 370, 729, 729, 731, 731, 731, 731, 762, 762, 770, 770, 775, 775, 828, 828, 830, 830, 837, 837, 1126, 1126, 1126, 1126, 1127, 1127, 1481, 1481, 1494, 1494, 1503, 1503, 1545, 1545, 1558, 1558, 1603, 1603], "ζ = 1": [52, 52, 83, 83, 83, 86, 97, 97, 111, 111, 111, 134, 140, 140, 140, 157, 157, 163, 163, 163, 182, 182, 191, 191, 191, 198, 200, 204, 204, 204, 216, 216, 216, 222, 222, 222, 271, 271, 271, 286, 286, 286, 311, 311, 332, 388, 388, 388, 729, 729, 729, 740, 740, 740, 748, 748, 774, 776, 776, 776, 827, 827, 833, 833, 833, 837, 1112, 1112, 1112, 1140, 1140, 1140, 1489, 1489, 1489, 1505, 1512, 1512, 1512, 1518, 1518, 1609, 1609, 1609]}}, "density_of_states": {"bin_width_cm-1": 100, "percent_of_modes": [8, 24, 18, 7, 0, 0, 0, 14, 7, 0, 0, 7, 0, 0, 4, 9, 2]}, "mean_frequency_cm-1": 578, "mean_frequency_by_element_cm-1": {"Y": 179, "C": 1032, "O": 515}, "debye_temperature_of_the_mean_frequency_K": 1109, "widest_gap_cm-1": 339, "branch_groups": [{"branches": 48, "range_cm-1": [0, 390], "kinetic_energy_percent": {"O": 67, "Y": 25}}, {"branches": 6, "range_cm-1": [725, 740], "kinetic_energy_percent": {"O": 94}}, {"branches": 6, "range_cm-1": [748, 777], "kinetic_energy_percent": {"O": 90}}, {"branches": 6, "range_cm-1": [827, 837], "kinetic_energy_percent": {"C": 78, "O": 22}}, {"branches": 6, "range_cm-1": [1112, 1141], "kinetic_energy_percent": {"O": 100}}, {"branches": 12, "range_cm-1": [1480, 1610], "kinetic_energy_percent": {"C": 72, "O": 28}}], "zero_point_energy_meV_per_atom": 107.5, "vibrational_free_energy_meV_per_atom": {"50 K": 107, "100 K": 106, "200 K": 96, "298 K": 81, "600 K": 4, "1000 K": -146}, "vibrational_entropy_J_per_K_mol_atoms": {"50 K": 1.4, "100 K": 5.1, "200 K": 12.3, "298 K": 17.8, "600 K": 30.3, "1000 K": 41.4}, "isochoric_heat_capacity_J_per_K_mol_atoms": {"50 K": 3.1, "100 K": 7.9, "200 K": 12.6, "298 K": 15.3, "600 K": 20.3, "1000 K": 22.8}, "isochoric_specific_heat_at_298_K_J_per_g_K": 0.599, "mean_on_site_force_constant_N_per_m": {"Y": 211, "C": 952, "O": 422}, "rms_displacement_along_one_axis_at_298_K_Å": {"Y": 0.08, "C": 0.1, "O": 0.124}, "rms_displacement_along_one_axis_at_0_K_Å": {"Y": 0.037, "C": 0.054, "O": 0.066}}, "ground_state": {"method": "r²SCAN", "program": "dft", "energy_above_hull_meV_per_atom": 0, "magnetic_order": "none"}, "notes_on_the_results": {"notes": ["For the interpolation, each force constant, apart from the dipoles' part, which is summed by Ewald's method, is shared among its pair's periodic images, with weights that fall as the seventh power of their distance, and the shares are then adjusted to meet Born and Huang's conditions of rotational invariance and zero stress. That leaves the modes at the superlattice's own wavevectors as they were calculated.", "The zone's boundary is listed only where a wave doubles the cell. The softest mode there has 54% of its kinetic energy on Y and 39% on O, and moves the atoms mostly across the wavevector.", "The dispersion's lines are in the reciprocal axes of the conventional cell, and run from Γ up to the wave that doubles the primitive cell. A point with * is interpolated, which is least sure for the lowest branches, and can make a real mode imaginary, or an imaginary one real. At ζ = 0 the longitudinal modes have their shift for that direction."]}, "run_times": {"this_property": ["r²SCAN single point (28 atoms, 32 k-points): 14 s on 4 vCPUs (AMD EPYC).", "r²SCAN single point, 66 runs: from 6 s (28 atoms, 32 k-points) to 23 s (56 atoms, 16 k-points) on 16 vCPUs (AMD EPYC), summing to 16 min.", "r²SCAN DFPT permittivity and Born charges with their ground state (28 atoms, 3×3×3 k-mesh, further k-points of its own for the field's response): 14 s on 16 vCPUs (AMD EPYC).", "phonopy, phonon spectrum and thermal properties from given force constants (28 atoms): 4 s on 4 vCPUs (AMD EPYC).", "phonopy, phonon spectrum and thermal properties from given force constants (28 atoms): 36 s on 1 vCPU (Intel Xeon).", "phonopy, phonon density of states from given force constants (28 atoms): 5 s on 1 vCPU (Intel Xeon).", "phonopy, phonon dispersion from given force constants (28 atoms): 2 s on 1 vCPU (Intel Xeon).", "Together these used 4.3 vCPU-hours."]}}